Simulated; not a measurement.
{"series": "Local modes of N_O in monoclinic HfO₂, by charge", "what_changes": "the charge", "about": "These values are gathered from the members' own records, and the series may have further members that aren't given here. A pair of members is compared in the methods that have both. The methods disagree on it if two put it in opposite orders, each by more than any stated margin, and it's otherwise too close to tell if one is within that margin. Signs are counted likewise. A percentage is null where the mean size is within the margin. Agreement between methods doesn't show that they're right.", "quantities": [{"quantity": "the harmonic wavenumber of the highest local vibrational mode of the defect's light atoms and their neighbours, in cm⁻¹", "methods_and_checks": ["Plane-wave PAW DFT in VASP, by finite displacements, in cells of 64 to 224 sites. Each method relaxes the defect itself, on one fixed lattice. A mode counts as local only outside the host's phonon bands, so a defect with none may still vibrate faster than one whose mode lies in a gap between them. Another method's value is for the mode that is highest in r²SCAN, though it may not be that method's own highest. It's r²SCAN's value times their ratio, which may be from a smaller cell or fewer k-points. A small v is a vacancy. For modes of heavier atoms, r²SCAN passed a check against 45 measured lines in semiconductors, with none in an oxide. It found no mode for one. Its harmonic values of the rest were 2.0% off on average and 9% at worst, and its changes between defects in one host were 8% off, with the right sign in 269 of the 270 that were over 3%. HSE06 was about 2% off, and PBEsol and RPBE 3 to 4% too low."], "members": [{"member": "-1", "note": "In r²SCAN no such mode was found."}, {"member": "+2", "note": "In r²SCAN it lies 18% above the host's phonon bands. The light atom with the largest share is N (56%), which is nearest to O at 1.40 Å and Hf at 2.14 Å.", "r²SCAN": 966.0, "HSE06": 1046.0, "PBEsol": 983.0, "RPBE": 950.0}, {"member": "+4", "note": "In r²SCAN it lies 35% above the host's phonon bands. The light atom with the largest share is N (61%), which is nearest to O at 1.36 Å and O at 1.37 Å.", "r²SCAN": 1110.0, "HSE06": 1189.0, "PBEsol": 1097.0, "RPBE": 1080.0}], "agreement": {"margin": 10.0, "all methods": {"on_each_member's_sign": {"agree": 2, "disagree": 0}, "on_each_pair's_order": {"agree": 1, "disagree": 0}}, "HSE06 against r²SCAN": {"on_each_member's_sign": {"agree": 2, "disagree": 0}, "on_each_pair's_order": {"agree": 1, "disagree": 0}, "mean_difference": 79.5, "mean_absolute_difference_as_percent_of_the_mean_size": 7.7, "mean_absolute_difference_in_changes_between_members_as_percent_of_their_mean_size": 0.7}, "PBEsol against r²SCAN": {"on_each_member's_sign": {"agree": 2, "disagree": 0}, "on_each_pair's_order": {"agree": 1, "disagree": 0}, "mean_difference": 2.0, "mean_absolute_difference_as_percent_of_the_mean_size": 1.4, "mean_absolute_difference_in_changes_between_members_as_percent_of_their_mean_size": 20.8}, "RPBE against r²SCAN": {"on_each_member's_sign": {"agree": 2, "disagree": 0}, "on_each_pair's_order": {"agree": 1, "disagree": 0}, "mean_difference": -23.0, "mean_absolute_difference_as_percent_of_the_mean_size": 2.2, "mean_absolute_difference_in_changes_between_members_as_percent_of_their_mean_size": 9.7}}}]}